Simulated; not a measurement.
{"material": "Amm2 La₄O₄Se₃(110) on P-3m1 Nd₂O₂Se(01-11)", "family": "junctions of semiconductors and insulators", "design": {"substrate": "Nd2O2Se", "film": "La4O4Se3", "fit": 1}, "method": "One abrupt interface between two stoichiometric slabs in vacuum, at 0 K, with the film strained to the substrate. Indices are on the axes of each space group's standard setting. Each crystal was relaxed beforehand in r²SCAN+rVV10 in VASP. The learned potential PET-MAD ranked its faces and endings, and with D3 chose the arrangement, and but for magnetic metals and some other magnets set the film's thinning and inner displacements and each slab's far face, which DFT holds as they are. r²SCAN+rVV10 in our DFT code (PAW, 480 eV, dipole correction) relaxed up to 6 Å on each side of the interface, and the same atoms of each slab alone, for up to three pairs of endings. The values are those of the pair with the highest work of separation less the cost of its two cuts, which is the potential's less what the bare slabs gain in DFT. Band edges are those of the unstrained bulk crystals in HSE06, plus any spin–orbit shift from r²SCAN in VASP, lined up by the atoms' potentials in each slab's middle, and followed to the interface along any field there.", "check_against_measurements": {"summary": "The valence offsets were compared with published measurements on 103 pairs, whatever face was measured, and the conduction offsets on 40, many of them derived from measured gaps. They were 0.91 and 0.93 eV off (root mean square). Half of the valence offsets were within 0.38 eV, but 19 missed by over 1 eV, and the worst by 3.9 eV. Sorted afterwards, those with a face that is said to be made neutral by a partly filled plane, or with a warning of a field, did no better than predicting no change, and those with a gap of over 6 eV were about 1.2 eV off. The work and the dipole are unchecked. About a fifth of the library was added after this comparison: most of its magnets, ordered alloys and semimetals, every crystal of over 24 atoms, and those with Pr, Nd or a noble gas.", "properties": {"valence offset": {"bar": "missed, with a mean error in a change of 0.92 eV, against a bar of 0.35 and 1.76 for predicting no change", "least_change_taken_as_resolved": "0.95 eV"}, "conduction offset": {"bar": "missed, with a mean error in a change of 0.70 eV, against a bar of 0.35 and 1.42 for predicting no change", "least_change_taken_as_resolved": "0.95 eV"}}}, "known_limit": "Our DFT code often warns that a k-mesh, which is shifted off Γ, lacks the crystal's symmetry. For 107 bulk crystals with that warning, the HSE06 gaps were within 0.1 eV of VASP's. Its effect on the slabs is untested.", "warnings": ["The 4f electrons of Nd are held in the core, as for a trivalent atom, by pslibrary's PAW files with an added f projector that was set by agreement with VASP.", "In real Nd₂O₂Se, 4f levels can lie inside this gap, which may then be narrower, and neither code has them.", "Nothing tests how far the two crystals would react in time, or whether this interface could be grown. Other faces, endings or oxygen contents can give very different values."], "caution": "Some of these results are doubtful; see the notes after them.", "substrate": {"formula": "Nd2O2Se", "space_group": "P-3m1", "lattice_lengths_A": [3.991, 3.991, 7.023], "face": "(01-11)", "cells_in_the_ending": 1, "outer_planes_before_relaxing": "O, Nd₂Se at 0.9 Å, O at 1.8 Å", "on_the_relaxed_bare_face": "each element's outermost atom lies at a depth of 0.0 Å for O, 0.5 Å for Se and 0.6 Å for Nd", "hse06_gap_eV": 2.98, "r2scan_rvv10_gap_without_spin_orbit_coupling_eV": 2.46, "spin_orbit_coupling_included": true, "bare_ionisation_energy_eV": 5.22, "bare_electron_affinity_eV": 2.24}, "film": {"formula": "La4O4Se3", "space_group": "Amm2", "lattice_lengths_A": [8.534, 4.092, 13.157], "face": "(110)", "cells_in_the_ending": 1, "outer_planes_before_relaxing": "LaO, Se at 0.4 Å, La₂O₂Se at 0.9 Å, Se at 1.5 Å (the cut goes through a plane of La₂O₂, and leaves it partly filled, with LaO)", "on_the_relaxed_bare_face": "each element's outermost atom lies at a depth of 0.0 Å for Se, 0.0 Å for O and 0.3 Å for La", "note": "The lattice lengths are the unstrained crystal's, and the bare levels the strained film's.", "hse06_gap_eV": 2.23, "r2scan_rvv10_gap_without_spin_orbit_coupling_eV": 1.81, "spin_orbit_coupling_included": true, "bare_ionisation_energy_eV": 4.48, "bare_electron_affinity_eV": 2.25}, "fit": "1 cell of La₄O₄Se₃(110) on 4 of Nd₂O₂Se(01-11), with [1-10] along [10-1-1], in 124.9 Å² and 230 atoms; the film is strained by +4.2% and −3.7% in the plane and +0.2% along its normal", "values": {"valence_offset_eV": 0.36, "conduction_offset_eV": -0.4, "work_of_separation_J_per_m2": 1.04, "shortest_distance_across_A": 2.28, "interface_dipole_eV": -0.39, "alignment": "straddling (type I), with the lower conduction edge in La₄O₄Se₃ and the higher valence edge in La₄O₄Se₃"}, "standard_errors": {}, "definitions": {"valence_offset_eV": "The film's valence edge less the substrate's.", "conduction_offset_eV": "The film's conduction edge less the substrate's.", "work_of_separation_J_per_m2": "The energy to part the interface into two relaxed slabs, with the film still strained.", "shortest_distance_across_A": "The shortest distance between an atom of the substrate and one of the film.", "interface_dipole_eV": "How far joining raises the film's levels against the substrate's, from where a common vacuum level puts them."}, "search": ["the learned potential PET-MAD, with D3's dispersion, relaxed 32 placings, and has a work of separation of 1.08 J/m² for this one", "Nd₂O₂Se ends, before relaxing and in one cell of its face, in O, Nd₂Se at 0.9 Å, O at 1.8 Å", "La₄O₄Se₃ ends, before relaxing and in one cell of its face, in LaO, Se at 0.4 Å, La₂O₂Se at 0.9 Å, Se at 1.5 Å (the cut goes through a plane of La₂O₂, and leaves it partly filled, with LaO)", "the potential has no spin, and was given La in place of Nd"], "other_endings": [], "bonding": "shortest distance across 2.28 Å (O–Nd, the film's atom first); contacts within 1.17 times their covalent radii and 0.7 Å of both atoms' shortest: O–Nd 2.4 per nm² at 2.28–2.60 Å, La–O 1.6 per nm² at 2.63–2.76 Å, La–Se 4.8 per nm² at 3.04–3.52 Å, Se–Nd 3.2 per nm² at 3.22–3.75 Å, La–Nd 0.8 per nm² at 3.71 Å", "structure": {"cell_A": [[5.986, 7.827, 0.0], [-9.976, 7.827, 0.0], [0.0, 0.0, 50.4]], "symbols": "O Nd Se Nd O O Nd Se Nd O O Nd Se Nd O O Nd Se Nd O O Nd Se Nd O O Nd Se Nd O O Nd Se Nd O O Nd Se Nd O O Nd Se Nd O O Nd Se Nd O O Nd Se Nd O O Nd Se Nd O O Nd Se Nd O O Nd Se Nd O O Nd Se Nd O O Nd Se Nd O O Nd Se Nd O O Nd Se Nd O O Nd Se Nd O O Nd Se Nd O O Nd Se Nd O O Nd Se Nd O O Nd Se Nd O O Nd Se Nd O O La Se La La O O Se Se La O O La Se La La O O Se Se La O O La Se La La O O Se Se La O O La Se La La O O Se Se La O O La Se La La O O Se Se La O O La Se La La O O Se Se La O O La Se La La O O Se Se La O O La Se La La O O Se Se La O O La Se La La O O Se Se La O O La Se La La O O Se Se La O", "substrate_atoms": 120, "positions_from_the_learned_potential_A": [[-2.0, 11.1, 6.83], [-4.0, 10.03, 7.4], [-3.99, 15.45, 7.34], [-2.0, 13.17, 7.8], [-3.99, 12.14, 8.59], [-3.99, 9.51, 9.78], [-2.0, 8.44, 10.56], [-2.0, 13.96, 10.73], [-3.99, 11.63, 10.91], [-2.0, 10.55, 11.7], [-2.0, 7.95, 12.99], [-7.98, 6.9, 13.75], [-3.99, 12.4, 13.89], [-2.0, 10.08, 14.03], [-3.99, 9.03, 14.8], [-7.98, 6.43, 16.09], [-3.99, 13.2, 16.85], [-2.0, 10.88, 16.99], [-3.99, 8.55, 17.13], [-3.99, 15.33, 17.9], [-3.99, 12.76, 19.24], [-2.0, 11.67, 19.98], [-3.99, 9.37, 20.23], [-3.99, 14.86, 20.34], [-2.0, 13.78, 21.14], [-1.92, 11.16, 22.32], [-3.97, 10.13, 23.28], [-6.06, 7.8, 23.58], [-1.99, 13.2, 23.47], [-4.0, 12.31, 23.73], [-3.99, 3.27, 6.83], [-0.01, 10.03, 7.4], [-5.99, 7.62, 7.34], [-3.99, 5.34, 7.8], [-0.0, 12.14, 8.59], [-0.0, 9.51, 9.78], [1.99, 8.44, 10.56], [-3.99, 6.13, 10.73], [-0.0, 11.63, 10.91], [2.0, 10.55, 11.7], [2.0, 7.95, 12.99], [-3.99, 6.9, 13.75], [0.0, 12.4, 13.89], [2.0, 10.08, 14.03], [0.0, 9.03, 14.8], [-3.99, 6.43, 16.09], [-5.99, 5.38, 16.85], [2.0, 10.88, 16.99], [-0.0, 8.55, 17.13], [-5.99, 7.5, 17.9], [-5.99, 4.94, 19.26], [-3.99, 3.92, 20.05], [0.02, 9.37, 20.16], [-5.98, 7.05, 20.37], [-3.98, 6.04, 21.1], [-4.03, 3.43, 22.4], [0.02, 10.23, 23.08], [-1.89, 7.89, 23.59], [-3.99, 5.55, 23.95], [-0.0, 12.13, 24.44], [-5.99, 11.1, 6.83], [-7.99, 10.03, 7.4], [1.99, 7.62, 7.34], [3.99, 5.34, 7.8], [1.99, 4.31, 8.59], [-7.98, 9.51, 9.78], [-5.99, 8.44, 10.56], [3.99, 6.13, 10.73], [1.99, 3.81, 10.91], [-5.99, 10.55, 11.7], [-5.99, 7.95, 12.99], [3.99, 6.9, 13.75], [2.0, 4.58, 13.89], [-5.99, 10.08, 14.03], [-7.98, 9.03, 14.8], [3.99, 6.43, 16.09], [2.0, 5.38, 16.85], [-5.99, 10.88, 16.99], [-7.98, 8.55, 17.13], [2.0, 7.5, 17.9], [2.01, 4.93, 19.22], [-5.99, 11.65, 20.0], [-8.0, 9.33, 20.16], [2.01, 7.05, 20.29], [3.97, 5.97, 21.09], [-6.07, 11.13, 22.35], [-8.04, 10.21, 23.19], [-3.97, 15.63, 23.52], [3.95, 5.38, 23.44], [1.89, 4.6, 24.22], [-0.0, 3.27, 6.83], [-2.0, 2.2, 7.4], [-2.0, 7.62, 7.34], [-0.0, 5.34, 7.8], [-2.0, 4.31, 8.59], [-2.0, 1.68, 9.78], [-0.0, 0.61, 10.56], [-0.0, 6.13, 10.73], [-2.0, 3.81, 10.91], [0.0, 2.73, 11.7], [-0.0, 0.13, 12.99], [0.0, 6.9, 13.75], [-2.0, 4.58, 13.89], [-0.0, 2.25, 14.03], [3.99, 9.03, 14.8], [-0.0, 6.43, 16.09], [-2.0, 5.38, 16.85], [0.0, 3.05, 16.99], [3.99, 8.55, 17.13], [-2.0, 7.5, 17.9], [-1.99, 4.95, 19.25], [0.0, 3.85, 19.96], [3.98, 9.37, 20.2], [-2.02, 7.06, 20.35], [0.04, 6.01, 21.05], [-0.02, 3.4, 22.28], [-2.01, 2.48, 23.15], [2.02, 7.9, 23.7], [-0.02, 5.52, 23.36], [-1.96, 4.58, 23.95], [0.31, 10.04, 43.46], [-3.68, 6.87, 43.33], [-2.42, 12.35, 43.57], [-5.51, 11.22, 42.54], [2.07, 10.71, 42.65], [-1.81, 7.61, 42.75], [-9.62, 8.26, 42.5], [1.19, 5.1, 42.68], [-6.71, 5.98, 42.6], [-1.28, 9.84, 41.97], [-5.33, 13.04, 41.64], [-3.25, 5.22, 42.0], [0.73, 2.3, 41.58], [2.65, 8.06, 41.38], [-1.09, 6.18, 40.95], [-3.44, 14.38, 41.15], [-6.94, 10.77, 40.95], [0.69, 10.95, 40.82], [-4.53, 8.54, 41.12], [-2.08, 2.05, 40.3], [3.06, 5.28, 39.95], [-0.88, 8.35, 40.02], [-8.73, 8.54, 39.85], [-4.79, 5.29, 39.91], [-3.02, 11.2, 39.6], [-6.73, 9.37, 39.0], [1.03, 9.46, 39.01], [-2.67, 6.1, 39.14], [-4.96, 14.24, 39.0], [0.11, 4.01, 38.96], [-1.67, 13.0, 38.6], [-2.44, 8.34, 38.21], [-6.45, 11.58, 38.15], [-4.4, 3.84, 38.1], [-0.34, 0.72, 38.07], [1.42, 6.58, 37.72], [-2.34, 4.69, 37.2], [-4.53, 12.67, 37.2], [-8.21, 9.31, 37.2], [-0.51, 9.53, 37.2], [-5.44, 7.17, 37.2], [2.76, 8.38, 36.68], [1.97, 3.73, 36.33], [-2.02, 6.94, 36.3], [-3.96, 14.85, 36.26], [0.1, 11.73, 36.23], [-4.13, 9.77, 35.87], [-7.89, 7.88, 35.36], [-0.1, 8.03, 35.35], [-3.78, 4.66, 35.36], [-6.06, 12.71, 35.35], [-1.01, 2.52, 35.36], [-2.78, 11.56, 34.84], [-3.58, 6.91, 34.49], [-7.57, 10.12, 34.46], [0.47, 10.21, 34.41], [4.53, 7.09, 34.38], [0.3, 5.12, 34.02], [-3.46, 3.23, 33.51], [-5.65, 11.21, 33.5], [-9.33, 7.85, 33.51], [-1.63, 8.06, 33.51], [-6.56, 5.71, 33.51], [1.64, 6.92, 32.99], [0.85, 2.26, 32.64], [-3.14, 5.48, 32.61], [-5.08, 13.39, 32.56], [-1.02, 10.27, 32.53], [-5.24, 8.3, 32.17], [-3.02, 14.24, 31.66], [-1.22, 6.57, 31.66], [1.09, 11.03, 31.66], [-7.18, 11.25, 31.66], [3.86, 8.89, 31.66], [-3.9, 10.1, 31.14], [-4.69, 5.49, 30.83], [-8.67, 8.64, 30.8], [-0.6, 8.78, 30.68], [3.38, 5.62, 30.68], [-1.02, 3.57, 30.37], [1.48, 9.77, 29.76], [-6.71, 9.79, 29.82], [-4.51, 14.21, 29.8], [-2.76, 6.69, 29.85], [-1.73, 12.08, 29.82], [0.46, 5.21, 29.32], [-0.22, 0.88, 29.1], [-4.31, 4.19, 28.94], [-6.19, 11.92, 28.79], [-2.14, 8.9, 28.9], [-6.28, 6.93, 28.59], [-4.19, 12.74, 27.93], [-2.41, 5.29, 27.89], [0.14, 9.83, 27.82], [-8.25, 9.67, 28.12], [2.25, 7.18, 28.12], [-4.92, 8.65, 27.46], [0.18, 12.12, 27.05], [-3.83, 15.03, 27.19], [-1.46, 7.33, 27.31], [2.28, 4.11, 26.83], [-2.95, 2.46, 26.58], [0.03, 8.33, 26.2], [-7.79, 8.19, 26.36], [-5.8, 13.13, 26.08], [-4.04, 5.48, 26.27], [-2.56, 10.68, 26.15], [-0.64, 2.65, 26.1], [4.24, 7.57, 25.99], [-7.66, 10.13, 25.45]], "relaxed_positions_A": [[-2.0, 11.1, 6.83], [-4.0, 10.03, 7.4], [-3.99, 15.45, 7.34], [-2.0, 13.17, 7.8], [-3.99, 12.14, 8.59], [-3.99, 9.51, 9.78], [-2.0, 8.44, 10.56], [-2.0, 13.96, 10.73], [-3.99, 11.63, 10.91], [-2.0, 10.55, 11.7], [-2.0, 7.95, 12.99], [-7.98, 6.9, 13.75], [-3.99, 12.4, 13.89], [-2.0, 10.08, 14.03], [-3.99, 9.03, 14.8], [-7.98, 6.43, 16.09], [-3.99, 13.2, 16.85], [-2.0, 10.88, 16.99], [-3.99, 8.55, 17.13], [-3.99, 15.33, 17.9], [-3.99, 12.74, 19.19], [-1.99, 11.68, 19.91], [-3.98, 9.36, 20.16], [-3.98, 14.84, 20.27], [-1.99, 13.78, 21.02], [-1.91, 11.13, 22.19], [-3.94, 10.14, 23.13], [-6.04, 7.78, 23.44], [-1.96, 13.17, 23.29], [-3.97, 12.31, 23.6], [-3.99, 3.27, 6.83], [-0.01, 10.03, 7.4], [-5.99, 7.62, 7.34], [-3.99, 5.34, 7.8], [-0.0, 12.14, 8.59], [-0.0, 9.51, 9.78], [1.99, 8.44, 10.56], [-3.99, 6.13, 10.73], [-0.0, 11.63, 10.91], [2.0, 10.55, 11.7], [2.0, 7.95, 12.99], [-3.99, 6.9, 13.75], [0.0, 12.4, 13.89], [2.0, 10.08, 14.03], [0.0, 9.03, 14.8], [-3.99, 6.43, 16.09], [-5.99, 5.38, 16.85], [2.0, 10.88, 16.99], [0.0, 8.55, 17.13], [-5.99, 7.5, 17.9], [-5.98, 4.92, 19.2], [-3.98, 3.93, 20.0], [0.03, 9.36, 20.09], [-5.97, 7.03, 20.29], [-3.98, 6.04, 21.01], [-4.02, 3.41, 22.3], [0.02, 10.2, 22.93], [-1.87, 7.88, 23.46], [-4.02, 5.5, 23.78], [-0.03, 12.12, 24.26], [-5.99, 11.1, 6.83], [-7.99, 10.03, 7.4], [1.99, 7.62, 7.34], [3.99, 5.34, 7.8], [1.99, 4.31, 8.59], [-7.98, 9.51, 9.78], [-5.99, 8.44, 10.56], [3.99, 6.13, 10.73], [1.99, 3.81, 10.91], [-5.99, 10.55, 11.7], [-5.99, 7.95, 12.99], [3.99, 6.9, 13.75], [2.0, 4.58, 13.89], [-5.99, 10.08, 14.03], [-7.98, 9.03, 14.8], [3.99, 6.43, 16.09], [2.0, 5.38, 16.85], [-5.99, 10.88, 16.99], [-7.98, 8.55, 17.13], [2.0, 7.5, 17.9], [2.02, 4.91, 19.17], [-5.98, 11.66, 19.95], [-7.99, 9.33, 20.1], [2.02, 7.03, 20.22], [3.98, 5.98, 21.01], [-6.04, 11.12, 22.25], [-8.02, 10.24, 23.06], [-3.93, 15.63, 23.41], [3.97, 5.34, 23.32], [1.89, 4.59, 24.03], [-0.0, 3.27, 6.83], [-2.0, 2.2, 7.4], [-2.0, 7.62, 7.34], [-0.0, 5.34, 7.8], [-2.0, 4.31, 8.59], [-2.0, 1.68, 9.78], [-0.0, 0.61, 10.56], [-0.0, 6.13, 10.73], [-2.0, 3.81, 10.91], [0.0, 2.73, 11.7], [0.0, 0.13, 12.99], [0.0, 6.9, 13.75], [-2.0, 4.58, 13.89], [0.0, 2.25, 14.03], [3.99, 9.03, 14.8], [0.0, 6.43, 16.09], [-2.0, 5.38, 16.85], [0.0, 3.05, 16.99], [3.99, 8.55, 17.13], [-2.0, 7.5, 17.9], [-1.99, 4.92, 19.19], [0.01, 3.85, 19.9], [3.99, 9.36, 20.15], [-2.02, 7.04, 20.27], [0.03, 6.01, 20.94], [-0.01, 3.38, 22.18], [-1.99, 2.49, 23.04], [2.03, 7.88, 23.53], [-0.02, 5.5, 23.2], [-1.96, 4.59, 23.8], [0.29, 10.04, 43.36], [-3.71, 6.87, 43.23], [-2.44, 12.35, 43.47], [-5.54, 11.22, 42.44], [2.05, 10.71, 42.55], [-1.83, 7.62, 42.66], [-9.65, 8.26, 42.4], [1.17, 5.11, 42.59], [-6.73, 5.99, 42.51], [-1.3, 9.85, 41.87], [-5.35, 13.04, 41.54], [-3.27, 5.23, 41.9], [0.71, 2.3, 41.48], [2.63, 8.07, 41.28], [-1.12, 6.19, 40.85], [-3.46, 14.38, 41.05], [-6.96, 10.77, 40.85], [0.66, 10.95, 40.72], [-4.55, 8.55, 41.02], [-2.1, 2.05, 40.2], [3.04, 5.29, 39.86], [-0.91, 8.36, 39.92], [-8.76, 8.55, 39.75], [-4.81, 5.29, 39.82], [-3.04, 11.2, 39.5], [-6.75, 9.38, 38.9], [1.01, 9.46, 38.92], [-2.7, 6.1, 39.04], [-4.99, 14.24, 38.9], [0.09, 4.02, 38.86], [-1.7, 13.0, 38.5], [-2.46, 8.34, 38.11], [-6.47, 11.59, 38.05], [-4.42, 3.85, 38.0], [-0.36, 0.73, 37.97], [1.4, 6.59, 37.62], [-2.36, 4.7, 37.11], [-4.55, 12.68, 37.1], [-8.23, 9.31, 37.11], [-0.53, 9.53, 37.1], [-5.46, 7.17, 37.11], [2.74, 8.39, 36.58], [1.95, 3.73, 36.24], [-2.04, 6.94, 36.2], [-3.98, 14.86, 36.16], [0.08, 11.74, 36.13], [-4.15, 9.77, 35.77], [-7.91, 7.88, 35.26], [-0.12, 8.03, 35.25], [-3.8, 4.67, 35.26], [-6.08, 12.71, 35.25], [-1.03, 2.53, 35.26], [-2.81, 11.57, 34.74], [-3.6, 6.91, 34.39], [-7.59, 10.12, 34.36], [0.45, 10.21, 34.31], [4.5, 7.09, 34.28], [0.28, 5.12, 33.92], [-3.48, 3.23, 33.41], [-5.67, 11.21, 33.41], [-9.35, 7.85, 33.41], [-1.65, 8.07, 33.41], [-6.58, 5.71, 33.41], [1.62, 6.92, 32.89], [0.83, 2.27, 32.54], [-3.16, 5.48, 32.51], [-5.1, 13.4, 32.46], [-1.04, 10.27, 32.43], [-5.27, 8.31, 32.08], [-3.04, 14.24, 31.56], [-1.24, 6.57, 31.56], [1.07, 11.03, 31.56], [-7.2, 11.25, 31.56], [3.84, 8.89, 31.56], [-3.92, 10.1, 31.04], [-4.72, 5.49, 30.72], [-8.7, 8.65, 30.69], [-0.64, 8.78, 30.58], [3.37, 5.61, 30.57], [-1.04, 3.58, 30.24], [1.42, 9.77, 29.65], [-6.73, 9.78, 29.7], [-4.5, 14.2, 29.69], [-2.8, 6.68, 29.74], [-1.74, 12.04, 29.72], [0.44, 5.22, 29.18], [-0.23, 0.87, 28.97], [-4.35, 4.18, 28.81], [-6.19, 11.92, 28.66], [-2.17, 8.9, 28.79], [-6.34, 6.89, 28.46], [-4.21, 12.76, 27.79], [-2.47, 5.28, 27.77], [0.07, 9.78, 27.71], [-8.26, 9.69, 27.98], [2.31, 7.2, 28.04], [-4.96, 8.62, 27.36], [0.16, 12.08, 26.88], [-3.84, 15.04, 27.06], [-1.5, 7.32, 27.19], [2.29, 4.1, 26.72], [-3.02, 2.44, 26.38], [0.02, 8.27, 26.1], [-7.8, 8.21, 26.19], [-5.82, 13.16, 25.91], [-4.07, 5.44, 26.11], [-2.59, 10.67, 26.02], [-0.68, 2.69, 25.97], [4.23, 7.59, 25.84], [-7.61, 10.15, 25.3]], "largest_force_eV_per_A": 0.074}, "notes_on_the_results": {"warnings": ["La₄O₄Se₃'s bare levels, and so the dipole, are those of its partly filled plane, and may be far from a real surface's. So may the line-up, where the crystals hardly bond.", "The joined cell has rearranged, moving an atom of Se in La₄O₄Se₃ by 1.4 Å, and another search could end elsewhere.", "Alone, the slab of La₄O₄Se₃ has rearranged, moving an atom of Se by 1.4 Å. Its bare levels are that slab's, and the work is measured against it."]}, "run_times": ["structure search with the learned potential PET-MAD and D3 (230 atoms): 397 s on 16 vCPUs (AMD EPYC).", "r²SCAN+rVV10 potentials and edges of a bulk crystal in our DFT code, 2 runs (5 to 11 atoms): 5 to 9 s each on 16 vCPUs (AMD EPYC).", "HSE06 band edges of a bulk crystal in our DFT code (5 atoms): 28 s on 16 vCPUs (AMD EPYC).", "HSE06 band edges of a bulk crystal in our DFT code (11 atoms): 18 s on 16 vCPUs (AMD EPYC).", "r²SCAN+rVV10 relaxation of a slab in our DFT code, 4 runs (110 to 230 atoms): 153 to 5,132 s each on 16 vCPUs (AMD EPYC, Intel Xeon).", "r²SCAN+rVV10 single point of a slab in our DFT code, 3 runs (110 to 230 atoms): 45 to 305 s each on 16 vCPUs (AMD EPYC, Intel Xeon)."]}